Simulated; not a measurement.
{"series": "Selective deposition: MoOF₄ [tetrafluorooxomolybdenum] on a layer of each inhibitor on bare W(110)", "what_changes": "the inhibitor", "about": "These values are gathered from the members' own records, and the series may have further members that aren't given here. A pair of members is compared in the methods that have both. The methods disagree on it if two put it in opposite orders, each by more than any stated margin, and it's otherwise too close to tell if one is within that margin. Signs are counted likewise. A percentage is null where the mean size is within the margin. Agreement between methods doesn't show that they're right.", "quantities": [{"quantity": "the whole precursor's adsorption energy on the full layer, in eV", "methods_and_checks": ["Plane-wave PAW DFT on slabs in the DFT code. Learned potentials proposed the structures, r²SCAN+rVV10 converged them, and any other method is a single point on those. Energies have no zero-point terms. Each member has the fastest of its searched reactions, by transition-state theory at 250 °C and 10 Pa, so the sort can change along the series. A product can fall back until its by-product leaves, or until a further step uses it up, which is assumed to take a second. An H atom that splits off an arriving molecule on a metal is assumed not to return. The layer is one packing in a small periodic cell, on an ideal slab, and a missing molecule repeats in every cell. A real layer has a range of gaps, and boundaries and dirt, and can spread aside to make room. A co-reactant can also change it, as by hydrolysing a silane's remaining ligands. So these numbers don't say whether a real film grows. No barrier in a layer has been checked against a measurement. Forty cases on layers were searched again, from another seed and with twice the effort. In r²SCAN+rVV10, 76 bound states moved by 0.06 eV on average (5% of the binding), and three were lower by 0.2 to 0.9 eV. 126 reactions' tops moved by 0.15 eV (13% of their mean distance from the gas's level): 12 were lower by 0.2 to 1.3 eV, and 14 higher by 0.2 to 1.0. So the fastest rate at 250 °C moved over a hundredfold on 17 of 75 faces. Both searches share their potentials and their rules for sites, and can miss the same path. These are calculated steps on ideal slabs, and no forecast of whether or where a film grows, even where the methods agree. A rule that we built on such steps called 22 of 50 published cases of selective deposition rightly (44%), where always saying “no selectivity” gets 25."], "members": [{"member": "AcOH [acetic acid]", "note": "It's held by a transfer of charge, with no bond, and so this depends on its coverage.", "r²SCAN+rVV10": -1.5, "rev-vdW-DF2": -1.23, "optB88-vdW": -1.42}, {"member": "BuSH [butanethiol]", "note": "It's held by a transfer of charge, with no bond, and so this depends on its coverage.", "r²SCAN+rVV10": -1.28, "rev-vdW-DF2": -1.05, "optB88-vdW": -1.22}, {"member": "SiMe₂(NMe₂)₂ [bis(dimethylamino)dimethylsilane]", "r²SCAN+rVV10": -1.73, "rev-vdW-DF2": -1.23, "optB88-vdW": -1.46}, {"member": "SiMe₃(NMe₂) [(dimethylamino)trimethylsilane]", "r²SCAN+rVV10": -2.01, "rev-vdW-DF2": -1.43, "optB88-vdW": -1.66}, {"member": "aniline", "r²SCAN+rVV10": -3.04, "rev-vdW-DF2": -2.35, "optB88-vdW": -2.54}]}, {"quantity": "the energy of the fastest reaction's top on the full layer, from the reactants, in eV", "methods_and_checks": ["Plane-wave PAW DFT on slabs in the DFT code. Learned potentials proposed the structures, r²SCAN+rVV10 converged them, and any other method is a single point on those. Energies have no zero-point terms. Each member has the fastest of its searched reactions, by transition-state theory at 250 °C and 10 Pa, so the sort can change along the series. A product can fall back until its by-product leaves, or until a further step uses it up, which is assumed to take a second. An H atom that splits off an arriving molecule on a metal is assumed not to return. The layer is one packing in a small periodic cell, on an ideal slab, and a missing molecule repeats in every cell. A real layer has a range of gaps, and boundaries and dirt, and can spread aside to make room. A co-reactant can also change it, as by hydrolysing a silane's remaining ligands. So these numbers don't say whether a real film grows. No barrier in a layer has been checked against a measurement. Forty cases on layers were searched again, from another seed and with twice the effort. In r²SCAN+rVV10, 76 bound states moved by 0.06 eV on average (5% of the binding), and three were lower by 0.2 to 0.9 eV. 126 reactions' tops moved by 0.15 eV (13% of their mean distance from the gas's level): 12 were lower by 0.2 to 1.3 eV, and 14 higher by 0.2 to 1.0. So the fastest rate at 250 °C moved over a hundredfold on 17 of 75 faces. Both searches share their potentials and their rules for sites, and can miss the same path. These are calculated steps on ideal slabs, and no forecast of whether or where a film grows, even where the methods agree. A rule that we built on such steps called 22 of 50 published cases of selective deposition rightly (44%), where always saying “no selectivity” gets 25."], "members": [{"member": "AcOH [acetic acid]", "note": "MoOF₄ → MoOF₃* + F*. The single point of the reaction's top lies 0.29 eV below the run that made its structure, so the two are probably in different electronic states. Somewhere on its path inhibitors have moved across the face, with no barrier calculated for that.", "r²SCAN+rVV10": 0.52, "rev-vdW-DF2": 1.17, "optB88-vdW": 0.88}, {"member": "BuSH [butanethiol]", "note": "MoOF₄ → MoOF₃* + F*. Its top is a constrained structure, and no saddle.", "r²SCAN+rVV10": 0.23, "rev-vdW-DF2": 1.0, "optB88-vdW": 0.71}, {"member": "SiMe₂(NMe₂)₂ [bis(dimethylamino)dimethylsilane]", "note": "MoOF₄ → MoF₄* + O*. Its top is a constrained structure, and no saddle.", "r²SCAN+rVV10": -1.57, "rev-vdW-DF2": -1.0, "optB88-vdW": -1.26}, {"member": "SiMe₃(NMe₂) [(dimethylamino)trimethylsilane]", "note": "No further reaction was searched, since in the learned potential the precursor reacts freely with the face itself. The products of scission of its Mo–O bond didn't keep their bonds as DFT relaxed them."}, {"member": "aniline", "note": "MoOF₄ → MoOF₃* + F*. Its top is a constrained structure, and no saddle. Somewhere on its path inhibitors have moved across the face, with no barrier calculated for that.", "r²SCAN+rVV10": -2.35, "rev-vdW-DF2": -1.69, "optB88-vdW": -1.84}]}, {"quantity": "the whole precursor's adsorption energy on the layer with one molecule missing, in eV", "methods_and_checks": ["Plane-wave PAW DFT on slabs in the DFT code. Learned potentials proposed the structures, r²SCAN+rVV10 converged them, and any other method is a single point on those. Energies have no zero-point terms. Each member has the fastest of its searched reactions, by transition-state theory at 250 °C and 10 Pa, so the sort can change along the series. A product can fall back until its by-product leaves, or until a further step uses it up, which is assumed to take a second. An H atom that splits off an arriving molecule on a metal is assumed not to return. The layer is one packing in a small periodic cell, on an ideal slab, and a missing molecule repeats in every cell. A real layer has a range of gaps, and boundaries and dirt, and can spread aside to make room. A co-reactant can also change it, as by hydrolysing a silane's remaining ligands. So these numbers don't say whether a real film grows. No barrier in a layer has been checked against a measurement. Forty cases on layers were searched again, from another seed and with twice the effort. In r²SCAN+rVV10, 76 bound states moved by 0.06 eV on average (5% of the binding), and three were lower by 0.2 to 0.9 eV. 126 reactions' tops moved by 0.15 eV (13% of their mean distance from the gas's level): 12 were lower by 0.2 to 1.3 eV, and 14 higher by 0.2 to 1.0. So the fastest rate at 250 °C moved over a hundredfold on 17 of 75 faces. Both searches share their potentials and their rules for sites, and can miss the same path. These are calculated steps on ideal slabs, and no forecast of whether or where a film grows, even where the methods agree. A rule that we built on such steps called 22 of 50 published cases of selective deposition rightly (44%), where always saying “no selectivity” gets 25."], "members": [{"member": "AcOH [acetic acid]", "r²SCAN+rVV10": -2.13, "rev-vdW-DF2": -1.0, "optB88-vdW": -1.24}, {"member": "BuSH [butanethiol]", "note": "It binds more strongly beyond a barrier to its entry. It's held by a transfer of charge, with no bond, and so this depends on its coverage.", "r²SCAN+rVV10": -1.77, "rev-vdW-DF2": -1.41, "optB88-vdW": -1.67}, {"member": "SiMe₂(NMe₂)₂ [bis(dimethylamino)dimethylsilane]", "r²SCAN+rVV10": -4.59, "rev-vdW-DF2": -3.99, "optB88-vdW": -4.08}, {"member": "SiMe₃(NMe₂) [(dimethylamino)trimethylsilane]", "r²SCAN+rVV10": -4.7, "rev-vdW-DF2": -4.09, "optB88-vdW": -4.22}, {"member": "aniline", "r²SCAN+rVV10": -4.45, "rev-vdW-DF2": -3.85, "optB88-vdW": -3.98}]}, {"quantity": "the energy of the fastest reaction's top on the layer with one molecule missing, from the reactants, in eV", "methods_and_checks": ["Plane-wave PAW DFT on slabs in the DFT code. Learned potentials proposed the structures, r²SCAN+rVV10 converged them, and any other method is a single point on those. Energies have no zero-point terms. Each member has the fastest of its searched reactions, by transition-state theory at 250 °C and 10 Pa, so the sort can change along the series. A product can fall back until its by-product leaves, or until a further step uses it up, which is assumed to take a second. An H atom that splits off an arriving molecule on a metal is assumed not to return. The layer is one packing in a small periodic cell, on an ideal slab, and a missing molecule repeats in every cell. A real layer has a range of gaps, and boundaries and dirt, and can spread aside to make room. A co-reactant can also change it, as by hydrolysing a silane's remaining ligands. So these numbers don't say whether a real film grows. No barrier in a layer has been checked against a measurement. Forty cases on layers were searched again, from another seed and with twice the effort. In r²SCAN+rVV10, 76 bound states moved by 0.06 eV on average (5% of the binding), and three were lower by 0.2 to 0.9 eV. 126 reactions' tops moved by 0.15 eV (13% of their mean distance from the gas's level): 12 were lower by 0.2 to 1.3 eV, and 14 higher by 0.2 to 1.0. So the fastest rate at 250 °C moved over a hundredfold on 17 of 75 faces. Both searches share their potentials and their rules for sites, and can miss the same path. These are calculated steps on ideal slabs, and no forecast of whether or where a film grows, even where the methods agree. A rule that we built on such steps called 22 of 50 published cases of selective deposition rightly (44%), where always saying “no selectivity” gets 25."], "members": [{"member": "AcOH [acetic acid]", "note": "MoOF₄ → MoF₄* + O*. Somewhere on its path inhibitors have moved across the face, with no barrier calculated for that.", "r²SCAN+rVV10": -2.1, "rev-vdW-DF2": -0.98, "optB88-vdW": -1.22}, {"member": "BuSH [butanethiol]", "note": "MoOF₄ → MoF₄* + O*. Its top is a constrained structure, and no saddle.", "r²SCAN+rVV10": -1.58, "rev-vdW-DF2": -1.17, "optB88-vdW": -1.42}, {"member": "SiMe₂(NMe₂)₂ [bis(dimethylamino)dimethylsilane]", "note": "MoOF₄ → MoF₄* + O*.", "r²SCAN+rVV10": -4.62, "rev-vdW-DF2": -3.93, "optB88-vdW": -4.04}, {"member": "SiMe₃(NMe₂) [(dimethylamino)trimethylsilane]", "note": "MoOF₄ → its products* (Mo–F parted). It's taken to have no barrier, which DFT didn't test."}, {"member": "aniline", "note": "MoOF₄ → its products* (Mo–F parted). It's taken to have no barrier, which DFT didn't test."}]}]}